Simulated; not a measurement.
{"formula": "LaRh2Si", "space_group": "Cmcm", "property": "plasma frequency and Fermi velocity", "method": {"name": "r²SCAN", "program": "The DFT code and BoltzTraP2 26.3.1", "known_error": "In our tests on 28 metals, its plasma frequencies missed the measured ones by 13% in the median and were mostly too high, most of all in the magnets Fe and FeSn, at 1.7 and 2.6 times the measured."}, "notes": ["BoltzTraP2 interpolated the bands from 238 irreducible k-points. The sums over the Fermi surface are at 300 K, without spin–orbit coupling. The plasma frequency is Drude's, unscreened. All electrons are taken to have one mean free path λ, which isn't calculated. Correlations that make electrons heavier are left out."], "caution": "The crystal's structure or ground state is in some doubt; see the notes after the results.", "structure": {"cell": {"a": 4.096, "b": 17.99, "c": 4.091}, "sites": [["La", "4c", 0, 0.0971, 0.25], ["Rh", "4c", 0, 0.4509, 0.25], ["Rh", "4c", 0, 0.7506, 0.25], ["Si", "4c", 0, 0.3189, 0.25]], "relaxed_in": "r²SCAN", "starting_structure": "a guess, made by putting other elements into another crystal's structure, and relaxing or resizing it with learned potentials"}, "values": {"plasma_frequency_eV": 3.21, "rms_fermi_velocity_1e5_m_per_s": 4.33, "resistivity_times_mean_free_path_1e-16_ohm_m2": 21.5, "lowest_plasma_frequency_eV": 2.45, "highest_plasma_frequency_eV": 3.75, "resistivity_times_mean_free_path_along_best_axis_1e-16_ohm_m2": 16.2, "resistivity_times_mean_free_path_along_worst_axis_1e-16_ohm_m2": 33.6}, "ground_state": {"method": "r²SCAN", "program": "dft", "energy_above_hull_meV_per_atom": 0, "magnetic_order": "none"}, "notes_on_the_results": {"notes": ["The plasma frequency is 3.75 eV along b, 3.29 along c and 2.45 along a, with a root mean square of 3.21. On their own k-mesh, these sums have 0.40 states per eV and atom at the Fermi level.", "The resistivity times λ is 16.2 × 10⁻¹⁶ Ω m² along b, 20.8 along c and 33.6 along a, with a harmonic mean of 21.5.", "The remaining notes are on the crystal's structure and ground state.", "Learned potentials relaxed some other structures of this formula and put them higher, and DFT didn't calculate them, so one may still be lower."]}, "run_times": {"this_property": ["r²SCAN single point with band energies (8 atoms, 320 k-points, bands at 102 k-points): 22 s on 4 vCPUs (AMD EPYC).", "r²SCAN single point with band energies, 2 runs (8 atoms, 320 k-points): 14 s (bands at 238 k-points) and 14 s (bands at 320 k-points) on 16 vCPUs (AMD EPYC).", "BoltzTraP2, band interpolation and Boltzmann transport, 2 runs (8 atoms, 6 bands): 3 s (102 irreducible k-points) and 3 s (238 irreducible k-points) on 4 vCPUs (Intel Xeon).", "Together these used 9.3 vCPU-minutes."]}}